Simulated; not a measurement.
{"property": "formation energy and charge levels of a defect in a 2D semiconductor or insulator", "host": "monolayer WS₂ (2H)", "formula": "WS2", "defect": "an interstitial of Au inside the layer", "symbol": "Au_i", "series": ["Interstitials in monolayer WS₂, with what is put in changing", "Monolayers with Au as an interstitial, with the host changing"], "method": "Plane-wave PAW DFT, on a free-standing monolayer that repeats only in its plane, with no symmetry and no vibrations. r²SCAN+rVV10 made 11 rough relaxations in a cell of 48 sites at one k-point, from different sites, and from the lowest neutral shapes among 120 relaxations in the learned potential PET-MAD and in another.", "no_result": "No interstitial was found, since from every start the neutral atom came out of the layer or displaced another. In the lowest of their ends: One Au lies 2.29 Å beyond the sheet's outer plane of atoms, in line with a site of S along the normal, with 1 S at 2.32 Å.", "run_times": ["r²SCAN+rVV10 single point (48 atoms): 13 s on 4 vCPUs (AMD EPYC).", "r²SCAN+rVV10 rough relaxations of the search, up to eight in turn, in the DFT code, 2 runs (49 atoms): 511 to 883 s each on 4 vCPUs (AMD EPYC).", "relaxations with a learned potential, and not DFT (49 atoms): 17 s on one shared H100.", "relaxations with the learned potential PET-MAD, and not DFT (49 atoms): 303 s on 16 vCPUs (AMD EPYC)."]}